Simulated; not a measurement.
{"formula": "MnFeN2", "space_group": "R3m", "property": "orbital make-up of the electronic states", "method": {"name": "r²SCAN, with Löwdin's projections of the states", "program": "our DFT code", "known_error": "In our tests on 61 crystals, our DFT code and VASP agreed within 0.05 eV on a centre and 1 point on a share nine times in ten, but another choice of orbitals often changes a share by 10 to 60% of itself, and typically moves a centre by 0.1 eV, or by 0.3 for an early metal's d and 0.7 for a metal's p."}, "notes": ["Our DFT code projects the states on free atoms' orbitals, made orthogonal by Löwdin's method, and our own script averages over energy, so counts and shares are approximate.", "A shell's centre is the mean energy of the middle 80% of its filled states, over all its element's atoms, and its marks are the means around their 10% and 90% points. Its count includes its share of the bonds, so a formally empty shell has one too.", "What a shell has below the lowest energy that is counted, as in the 2s bands of N, O and F, is left out, so its count can be short.", "Energies are from the Fermi level, and states are counted down to −12 eV. A shell may have gaps between its marks, so its centre is a mean and needn't be a level. Weight in a distant band can pull a mark far out, and the centre too.", "Densities of states are of both spins, and are converged to about 5%, except beside narrow peaks and in dips. Those at the Fermi level are averaged over about 0.1 eV, so beside a steep edge they take in its tail.", "The rest of the states lies in shells that aren't named, such as most elements' outer s, or in no orbital, as between the atoms. Most metals' empty p shells aren't projected on, so their neighbours' counts and shares take in part of that weight.", "The remaining notes are on the crystal's structure and ground state.", "r²SCAN can give a metal moments that are too large, or that the real one lacks, and can choose the wrong order."], "caution": "The crystal's structure or ground state is in some doubt; see the notes after the results.", "values": {"filled_shells": {"Mn 3d": {"electrons_per_atom": 5.2, "centre_eV": -3.1, "lower_mark_eV": -5.9, "upper_mark_eV": -0.6}, "Fe 3d": {"electrons_per_atom": 6.1, "centre_eV": -3.83, "lower_mark_eV": -6.3, "upper_mark_eV": -1.0}, "N 2p": {"electrons_per_atom": 4.3, "centre_eV": -4.64, "lower_mark_eV": -6.4, "upper_mark_eV": -1.3}}, "states_at_the_fermi_level_per_eV_per_atom": 0.38, "mean_states_per_eV_per_atom_in_ranges_from_the_fermi_level": {"−1.5 to 0 eV": 0.59, "−0.3 to 0 eV": 0.43, "0 to 0.3 eV": 0.32, "0 to 1.5 eV": 0.52}, "shares_at_the_fermi_level_percent": {"Mn 3d": 43, "N 2p": 26, "Fe 3d": 25, "the rest": 6}, "states_at_the_fermi_level_per_eV_per_atom_of_its_element": {"Mn 3d": 0.66, "Fe 3d": 0.38, "N 2p": 0.2}}, "structure": {"cell": {"a": 3.126, "c": 15.316}, "sites": [["Mn", "3a", 0, 0, 0], ["Fe", "3a", 0, 0, 0.4985], ["N", "3a", 0, 0, 0.1238], ["N", "3a", 0, 0, 0.6243]], "relaxed_in": "r²SCAN", "starting_structure": "a guess, made by putting other elements into another crystal's structure, and relaxing or resizing it with learned potentials"}, "ground_state": {"method": "r²SCAN", "program": "our DFT code", "energy_above_hull_meV_per_atom": 73, "magnetic_order": "antiferromagnetic"}, "notes_on_the_results": {"notes": ["Within 1.5 eV of the Fermi level the density of states, per eV and atom and averaged over about 0.1 eV, is highest (0.91) at +1.10 eV. Within 1.5 eV of the Fermi level it is lowest (0.24) at +0.30 eV.", "The remaining notes are on the crystal's structure and ground state.", "In its magnetic order, a distortion strains the crystal by up to 1.9% and shifts atoms by up to 0.03 Å, which is averaged out in the structure that is given."]}, "run_times": {"this_property": ["Our DFT code, r²SCAN single point with density of states (8 atoms, 588 k-points, 3,549-point k-mesh for the density of states, spin-polarised): 58 s on 16 vCPUs (AMD EPYC)."]}}